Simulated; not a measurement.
{"material": "Fd-3m La₂Hf₂O₇(110) on Fm-3m PbS(110)", "family": "junctions of semiconductors and insulators", "design": {"substrate": "PbS", "film": "La2Hf2O7", "fit": 1}, "method": "One abrupt interface between two stoichiometric slabs in vacuum, at 0 K, with the film strained to the substrate. Indices are on the axes of each space group's standard setting. Each crystal was relaxed beforehand in r²SCAN+rVV10 in VASP. The learned potential PET-MAD ranked its faces and endings, and with D3 chose the arrangement, and but for magnetic metals and some other magnets set the film's thinning and inner displacements and each slab's far face, which DFT holds as they are. r²SCAN+rVV10 in our DFT code (PAW, 480 eV, dipole correction) relaxed up to 6 Å on each side of the interface, and the same atoms of each slab alone, for up to three pairs of endings. The values are those of the pair with the highest work of separation less the cost of its two cuts, which is the potential's less what the bare slabs gain in DFT. Band edges are those of the unstrained bulk crystals in HSE06, plus any spin–orbit shift, lined up by the atoms' potentials in each slab's middle, and followed to the interface along any field there. The spin–orbit shifts of PbS are HSE06's own, on that build. They're how far the whole zone's edges move, against the mean potential, when the coupling is turned on. The spin–orbit shifts of La₂Hf₂O₇ are from r²SCAN in VASP.", "check_against_measurements": {"summary": "The valence offsets were compared with published measurements on 103 pairs, whatever face was measured, and the conduction offsets on 40, many of them derived from measured gaps. They were 0.91 and 0.93 eV off (root mean square). Half of the valence offsets were within 0.38 eV, but 19 missed by over 1 eV, and the worst by 3.9 eV. Sorted afterwards, those with a face that is said to be made neutral by a partly filled plane, or with a warning of a field, did no better than predicting no change, and those with a gap of over 6 eV were about 1.2 eV off. The work and the dipole are unchecked. About a fifth of the library was added after this comparison: most of its magnets, ordered alloys and semimetals, every crystal of over 24 atoms, and those with Pr, Nd or a noble gas.", "properties": {"valence offset": {"bar": "missed, with a mean error in a change of 0.92 eV, against a bar of 0.35 and 1.76 for predicting no change", "least_change_taken_as_resolved": "0.95 eV"}, "conduction offset": {"bar": "missed, with a mean error in a change of 0.70 eV, against a bar of 0.35 and 1.42 for predicting no change", "least_change_taken_as_resolved": "0.95 eV"}}}, "known_limit": "Our DFT code often warns that a k-mesh, which is shifted off Γ, lacks the crystal's symmetry. For 107 bulk crystals with that warning, the HSE06 gaps were within 0.1 eV of VASP's. Its effect on the slabs is untested.", "warnings": ["Nothing tests how far the two crystals would react in time, or whether this interface could be grown. Other faces, endings or oxygen contents can give very different values."], "caution": "Some of these results are doubtful; see the notes after them.", "substrate": {"formula": "PbS", "space_group": "Fm-3m", "lattice_lengths_A": [5.944, 5.944, 5.944], "face": "(110)", "cells_in_the_ending": 1, "outer_planes_before_relaxing": "PbS, PbS at 2.1 Å", "on_the_relaxed_bare_face": "each element's outermost atom lies at a depth of 0.0 Å for Pb and 0.1 Å for S", "hse06_gap_eV": 0.3, "r2scan_rvv10_gap_without_spin_orbit_coupling_eV": 0.59, "spin_orbit_coupling_included": true, "bare_ionisation_energy_eV": 4.57, "bare_electron_affinity_eV": 4.26}, "film": {"formula": "La2Hf2O7", "space_group": "Fd-3m", "lattice_lengths_A": [10.736, 10.736, 10.736], "face": "(110)", "cells_in_the_ending": 1, "outer_planes_before_relaxing": "O₂, LaHf at 0.3 Å, O₂ at 0.7 Å, La₂Hf₂O₆ at 2.2 Å (the cut goes through a plane of O₄, and leaves it partly filled, with O₂)", "on_the_relaxed_bare_face": "each element's outermost atom lies at a depth of 0.0 Å for O, 0.2 Å for La and 0.4 Å for Hf", "note": "The lattice lengths are the unstrained crystal's, and the bare levels the strained film's.", "hse06_gap_eV": 5.9, "r2scan_rvv10_gap_without_spin_orbit_coupling_eV": 4.76, "spin_orbit_coupling_included": true, "bare_ionisation_energy_eV": 6.49, "bare_electron_affinity_eV": 0.59}, "fit": "1 cell of La₂Hf₂O₇(110) on 3 of PbS(110), with [1-10] along [1-1-2], in 75.0 Å² and 176 atoms; the film is strained by −4.1% and −4.1% in the plane and +3.5% along its normal", "values": {"valence_offset_eV": -2.11, "conduction_offset_eV": 3.49, "work_of_separation_J_per_m2": 0.46, "shortest_distance_across_A": 2.33, "interface_dipole_eV": -0.19, "alignment": "straddling (type I), with the lower conduction edge in PbS and the higher valence edge in PbS"}, "standard_errors": {}, "definitions": {"valence_offset_eV": "The film's valence edge less the substrate's.", "conduction_offset_eV": "The film's conduction edge less the substrate's.", "work_of_separation_J_per_m2": "The energy to part the interface into two relaxed slabs, with the film still strained.", "shortest_distance_across_A": "The shortest distance between an atom of the substrate and one of the film.", "interface_dipole_eV": "How far joining raises the film's levels against the substrate's, from where a common vacuum level puts them."}, "search": ["the learned potential PET-MAD, with D3's dispersion, relaxed 32 placings, and has a work of separation of 0.49 J/m² for this one", "PbS ends, before relaxing and in one cell of its face, in PbS, PbS at 2.1 Å", "La₂Hf₂O₇ ends, before relaxing and in one cell of its face, in O₂, LaHf at 0.3 Å, O₂ at 0.7 Å, La₂Hf₂O₆ at 2.2 Å (the cut goes through a plane of O₄, and leaves it partly filled, with O₂)"], "other_endings": [], "bonding": "shortest distance across 2.33 Å (O–Pb, the film's atom first); contacts within 1.17 times their covalent radii and 0.7 Å of both atoms' shortest: O–Pb 1.3 per nm² at 2.33 Å, Hf–S 1.3 per nm² at 2.74 Å, La–S 2.7 per nm² at 3.36–3.54 Å, La–Pb 1.3 per nm² at 3.40 Å", "structure": {"cell_A": [[4.203, 5.944, 0.0], [-8.407, 5.944, 0.0], [0.0, 0.0, 56.0]], "symbols": "Pb S Pb S Pb S Pb S Pb S Pb S Pb S Pb S Pb S Pb S Pb S Pb S Pb S Pb S Pb S Pb S Pb S Pb S Pb S Pb S Pb S Pb S Pb S Pb S Pb S Pb S Pb S Pb S Pb S Pb S Pb S Pb S Pb S O O La Hf O O La La Hf Hf O O O O O O O O O O La La Hf Hf O O O O La La Hf Hf O O O O O O O O O O La La Hf Hf O O O O La La Hf Hf O O O O O O O O O O La La Hf Hf O O O O La La Hf Hf O O O O O O O O O O La La Hf Hf O O O O La La Hf Hf O O O O O O O O La Hf O O", "substrate_atoms": 66, "positions_from_the_learned_potential_A": [[-4.2, 6.17, 6.51], [-4.21, 8.83, 6.59], [-2.1, 8.96, 8.43], [-2.1, 5.98, 8.36], [-4.2, 6.03, 10.73], [-4.2, 8.81, 10.76], [-2.1, 8.92, 12.75], [-2.1, 5.94, 12.75], [-4.2, 5.94, 14.86], [-4.2, 8.92, 14.86], [-2.1, 8.92, 16.96], [-2.1, 5.94, 16.96], [-4.2, 5.94, 19.06], [-4.2, 8.92, 19.06], [-2.1, 8.92, 21.16], [-2.1, 5.94, 21.16], [-4.23, 5.93, 23.17], [-4.28, 9.01, 23.22], [-1.96, 8.94, 25.32], [-1.98, 5.88, 25.48], [-4.14, 5.96, 27.09], [-4.09, 8.9, 27.11], [0.0, 0.22, 6.51], [-0.0, 2.88, 6.59], [2.1, 3.02, 8.43], [-6.3, 5.98, 8.36], [-0.0, 0.08, 10.73], [0.0, 2.87, 10.76], [2.1, 2.97, 12.75], [-6.3, 5.94, 12.75], [0.0, 0.0, 14.86], [-0.0, 2.97, 14.86], [-6.3, 8.92, 16.96], [-6.3, 5.94, 16.96], [0.0, 0.0, 19.06], [-0.0, 2.97, 19.06], [2.1, 2.97, 21.16], [-6.3, 5.94, 21.16], [-4.18, 11.81, 23.17], [-0.0, 3.04, 23.24], [1.86, 2.89, 25.56], [-6.29, 5.91, 25.31], [3.99, 5.66, 27.44], [-0.22, 3.06, 27.65], [0.0, 6.17, 6.51], [-0.0, 8.83, 6.59], [-2.1, 3.02, 8.43], [2.1, 5.98, 8.36], [-0.0, 6.03, 10.73], [0.0, 8.81, 10.76], [-2.1, 2.97, 12.75], [2.1, 5.94, 12.75], [-0.0, 5.94, 14.86], [-4.2, 2.97, 14.86], [-2.1, 2.97, 16.96], [2.1, 5.94, 16.96], [-0.0, 5.94, 19.06], [-4.2, 2.97, 19.06], [-2.1, 2.97, 21.16], [2.1, 5.94, 21.16], [0.0, 5.86, 23.18], [-4.15, 3.07, 23.16], [-2.2, 2.9, 25.64], [1.81, 5.84, 25.79], [-0.2, 5.77, 27.67], [-4.32, 3.2, 27.42], [-6.36, 7.76, 49.48], [-4.44, 10.48, 49.49], [-6.26, 5.28, 49.3], [-4.49, 8.48, 49.07], [-2.44, 8.78, 48.84], [-4.09, 6.44, 48.84], [2.99, 5.48, 47.48], [0.84, 2.42, 47.46], [-1.24, 8.3, 47.28], [-3.24, 5.47, 47.28], [-7.21, 5.93, 47.4], [0.97, 4.62, 47.31], [-1.44, 6.32, 47.46], [-4.36, 3.93, 47.88], [-5.02, 8.86, 47.24], [-1.46, 1.88, 47.3], [-2.39, 8.92, 45.78], [0.0, 7.85, 45.67], [-2.4, 4.45, 45.67], [-4.21, 6.35, 45.78], [-0.07, 5.35, 45.42], [-6.57, 5.48, 45.26], [-4.35, 8.38, 45.32], [-2.21, 2.41, 45.44], [-6.26, 7.88, 44.98], [-0.29, 2.88, 44.98], [2.19, 6.39, 44.98], [-4.51, 10.34, 44.97], [-3.28, 5.39, 43.39], [-1.18, 8.36, 43.39], [0.92, 2.42, 43.39], [3.02, 5.39, 43.39], [-1.13, 6.1, 43.39], [-5.43, 4.68, 43.39], [-7.81, 6.37, 43.39], [1.25, 4.42, 43.4], [-2.88, 2.88, 43.39], [-3.68, 7.9, 43.39], [-0.29, 2.9, 41.77], [-6.28, 7.89, 41.78], [-4.53, 10.36, 41.78], [2.17, 6.37, 41.77], [-6.44, 5.39, 41.43], [-0.13, 5.39, 41.43], [-2.23, 2.42, 41.43], [-4.33, 8.36, 41.43], [0.03, 7.89, 41.09], [-2.39, 8.84, 41.09], [-4.13, 6.37, 41.09], [-2.43, 4.41, 41.09], [3.02, 5.39, 39.47], [0.92, 2.42, 39.47], [-1.18, 8.36, 39.47], [-3.28, 5.39, 39.47], [-7.44, 6.1, 39.47], [0.87, 4.68, 39.47], [-1.51, 6.37, 39.47], [-5.06, 4.42, 39.47], [-4.98, 8.82, 39.47], [-1.58, 1.96, 39.47], [-2.39, 8.84, 37.85], [0.03, 7.89, 37.85], [-2.43, 4.41, 37.85], [-4.13, 6.37, 37.85], [-0.13, 5.39, 37.5], [-6.44, 5.39, 37.5], [-4.33, 8.37, 37.5], [-2.23, 2.42, 37.5], [-6.28, 7.89, 37.16], [-0.29, 2.9, 37.16], [2.17, 6.37, 37.16], [-4.53, 10.36, 37.16], [-3.24, 5.35, 35.55], [-1.11, 8.36, 35.5], [0.89, 2.44, 35.57], [2.99, 5.39, 35.56], [-1.1, 6.08, 35.49], [-5.43, 4.71, 35.5], [-7.84, 6.37, 35.57], [1.23, 4.43, 35.56], [-2.86, 2.89, 35.54], [-3.61, 7.9, 35.51], [-0.29, 2.85, 33.96], [-6.14, 7.88, 34.17], [-4.52, 10.37, 33.92], [2.17, 6.37, 33.96], [-6.57, 5.6, 33.66], [-0.05, 5.28, 33.48], [-2.17, 2.38, 33.45], [-4.34, 8.39, 33.58], [0.02, 7.84, 33.29], [-2.35, 8.97, 33.18], [-4.18, 6.36, 33.12], [-2.36, 4.43, 33.24], [3.02, 5.37, 31.68], [0.62, 2.47, 30.81], [-1.21, 8.32, 31.72], [-3.19, 5.49, 31.68], [-7.25, 6.1, 31.5], [0.91, 4.55, 31.5], [-1.4, 6.34, 31.47], [-4.38, 3.98, 31.1], [-5.1, 8.78, 31.64], [-1.53, 1.83, 31.6], [-2.5, 8.87, 30.24], [-3.98, 6.44, 30.06], [-6.08, 5.2, 29.73], [-4.47, 8.47, 29.76], [-6.24, 7.57, 29.27], [-4.67, 10.58, 29.54]], "relaxed_positions_A": [[-4.2, 6.17, 6.51], [-4.21, 8.83, 6.59], [-2.1, 8.96, 8.43], [-2.1, 5.98, 8.36], [-4.2, 6.03, 10.73], [-4.2, 8.81, 10.76], [-2.1, 8.92, 12.75], [-2.1, 5.94, 12.75], [-4.2, 5.94, 14.86], [-4.2, 8.92, 14.86], [-2.1, 8.92, 16.96], [-2.1, 5.94, 16.96], [-4.2, 5.94, 19.06], [-4.2, 8.92, 19.06], [-2.1, 8.92, 21.16], [-2.1, 5.94, 21.16], [-4.23, 5.92, 23.17], [-4.27, 9.01, 23.2], [-1.96, 8.91, 25.31], [-1.99, 5.89, 25.42], [-4.11, 5.95, 27.07], [-4.11, 8.88, 27.07], [0.0, 0.22, 6.51], [-0.0, 2.88, 6.59], [2.1, 3.02, 8.43], [-6.3, 5.98, 8.36], [-0.0, 0.08, 10.73], [0.0, 2.87, 10.76], [2.1, 2.97, 12.75], [-6.3, 5.94, 12.75], [0.0, 0.0, 14.86], [0.0, 2.97, 14.86], [-6.3, 8.92, 16.96], [-6.3, 5.94, 16.96], [0.0, 0.0, 19.06], [0.0, 2.97, 19.06], [2.1, 2.97, 21.16], [-6.3, 5.94, 21.16], [-4.19, 11.8, 23.18], [0.0, 3.03, 23.21], [1.83, 2.87, 25.6], [-6.29, 5.91, 25.33], [3.97, 5.66, 27.44], [-0.24, 3.08, 27.64], [0.0, 6.17, 6.51], [-0.0, 8.83, 6.59], [-2.1, 3.02, 8.43], [2.1, 5.98, 8.36], [-0.0, 6.03, 10.73], [0.0, 8.81, 10.76], [-2.1, 2.97, 12.75], [2.1, 5.94, 12.75], [0.0, 5.94, 14.86], [-4.2, 2.97, 14.86], [-2.1, 2.97, 16.96], [2.1, 5.94, 16.96], [0.0, 5.94, 19.06], [-4.2, 2.97, 19.06], [-2.1, 2.97, 21.16], [2.1, 5.94, 21.16], [0.01, 5.84, 23.18], [-4.15, 3.07, 23.13], [-2.21, 2.88, 25.63], [1.81, 5.86, 25.73], [-0.22, 5.82, 27.61], [-4.33, 3.15, 27.4], [-6.36, 7.75, 49.47], [-4.44, 10.47, 49.48], [-6.26, 5.27, 49.3], [-4.49, 8.47, 49.07], [-2.44, 8.77, 48.84], [-4.09, 6.43, 48.84], [2.99, 5.46, 47.48], [0.84, 2.41, 47.45], [-1.24, 8.29, 47.27], [-3.24, 5.46, 47.27], [-7.21, 5.92, 47.39], [0.97, 4.61, 47.31], [-1.44, 6.31, 47.45], [-4.36, 3.92, 47.87], [-5.02, 8.85, 47.24], [-1.46, 1.87, 47.29], [-2.39, 8.9, 45.78], [0.0, 7.84, 45.66], [-2.4, 4.44, 45.67], [-4.21, 6.34, 45.78], [-0.07, 5.34, 45.41], [-6.57, 5.47, 45.26], [-4.35, 8.37, 45.32], [-2.21, 2.4, 45.44], [-6.26, 7.87, 44.97], [-0.29, 2.87, 44.97], [2.19, 6.38, 44.97], [-4.51, 10.33, 44.96], [-3.28, 5.38, 43.39], [-1.18, 8.35, 43.39], [0.92, 2.41, 43.39], [3.02, 5.38, 43.39], [-1.13, 6.09, 43.39], [-5.43, 4.67, 43.39], [-7.81, 6.35, 43.39], [1.25, 4.41, 43.39], [-2.88, 2.87, 43.39], [-3.68, 7.89, 43.39], [-0.29, 2.89, 41.77], [-6.28, 7.88, 41.77], [-4.53, 10.35, 41.77], [2.17, 6.36, 41.77], [-6.43, 5.38, 41.42], [-0.13, 5.38, 41.42], [-2.23, 2.41, 41.42], [-4.33, 8.35, 41.43], [0.03, 7.87, 41.08], [-2.39, 8.83, 41.08], [-4.13, 6.36, 41.08], [-2.43, 4.4, 41.08], [3.02, 5.38, 39.46], [0.92, 2.41, 39.46], [-1.18, 8.35, 39.46], [-3.28, 5.38, 39.46], [-7.44, 6.09, 39.46], [0.87, 4.67, 39.46], [-1.51, 6.35, 39.46], [-5.06, 4.41, 39.46], [-4.98, 8.81, 39.46], [-1.58, 1.94, 39.46], [-2.39, 8.83, 37.84], [0.03, 7.88, 37.84], [-2.43, 4.4, 37.84], [-4.13, 6.36, 37.84], [-0.13, 5.38, 37.5], [-6.44, 5.38, 37.5], [-4.33, 8.35, 37.5], [-2.23, 2.41, 37.5], [-6.28, 7.87, 37.15], [-0.29, 2.89, 37.16], [2.17, 6.36, 37.15], [-4.53, 10.35, 37.15], [-3.24, 5.34, 35.55], [-1.12, 8.34, 35.5], [0.89, 2.43, 35.56], [2.99, 5.38, 35.55], [-1.1, 6.06, 35.48], [-5.43, 4.7, 35.49], [-7.84, 6.36, 35.55], [1.23, 4.42, 35.54], [-2.85, 2.87, 35.52], [-3.61, 7.89, 35.49], [-0.29, 2.83, 33.94], [-6.14, 7.87, 34.16], [-4.53, 10.35, 33.9], [2.17, 6.35, 33.94], [-6.56, 5.59, 33.65], [-0.05, 5.26, 33.47], [-2.18, 2.37, 33.44], [-4.34, 8.38, 33.57], [0.02, 7.82, 33.27], [-2.36, 8.96, 33.14], [-4.19, 6.35, 33.08], [-2.37, 4.42, 33.22], [3.02, 5.36, 31.66], [0.63, 2.46, 30.82], [-1.2, 8.3, 31.7], [-3.18, 5.46, 31.66], [-7.24, 6.08, 31.48], [0.91, 4.54, 31.49], [-1.41, 6.33, 31.44], [-4.38, 3.96, 31.08], [-5.1, 8.76, 31.61], [-1.53, 1.82, 31.58], [-2.5, 8.84, 30.21], [-3.98, 6.42, 30.03], [-6.09, 5.17, 29.72], [-4.47, 8.44, 29.75], [-6.25, 7.55, 29.22], [-4.65, 10.56, 29.5]], "largest_force_eV_per_A": 0.024}, "notes_on_the_results": {"warnings": ["Spin–orbit coupling may close or invert PbS's gap, so its edges may be out by a few tenths of an eV.", "In the slab of La₂Hf₂O₇, the elements' potentials have shifted from the bulk's by amounts that differ by 0.49 eV, and their mean places its edges.", "La₂Hf₂O₇'s bare levels, and so the dipole, are those of its partly filled plane, and may be far from a real surface's. So may the line-up, where the crystals hardly bond.", "The comparison with measurements had no search of the whole zone, and took every spin–orbit shift from r²SCAN, so it doesn't test how the edges of PbS are found here."]}, "run_times": ["structure search with the learned potential PET-MAD and D3 (176 atoms): 447 s on 16 vCPUs (AMD EPYC).", "r²SCAN+rVV10 potentials and edges of a bulk crystal in our DFT code, 2 runs (2 to 22 atoms): 5 to 9 s each on 16 vCPUs (AMD EPYC).", "HSE06 band edges of a bulk crystal in our DFT code (2 atoms): 8 s on 16 vCPUs (AMD EPYC).", "HSE06 band edges of a bulk crystal in our DFT code (22 atoms): 20 s on 60 vCPUs (AMD EPYC).", "r²SCAN+rVV10 relaxation of a slab in our DFT code, 3 runs (66 to 176 atoms): 60 to 814 s each on 16 vCPUs (AMD EPYC, Intel Xeon).", "r²SCAN+rVV10 single point of a slab in our DFT code, 3 runs (66 to 176 atoms): 31 to 311 s each on 16 vCPUs (AMD EPYC, Intel Xeon).", "HSE06 band edges of PbS, at listed points and over the zone, in our DFT code (2 atoms): 9 s on 16 vCPUs (AMD EPYC).", "HSE06 band edges of PbS over the zone, without and with spin–orbit coupling, each started from r²SCAN, in our DFT code (2 atoms): 54 s on 16 vCPUs (Intel Xeon).", "HSE06 band edges of La₂Hf₂O₇, at listed points and over the zone, in our DFT code (22 atoms): 41 s on 16 vCPUs (AMD EPYC)."]}